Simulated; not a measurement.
{"formula": "Ra2MgF6", "space_group": "I4/mmm", "property": "effective masses", "method": {"name": "r²SCAN without spin–orbit coupling or phonons, as the bare bands' conductivity masses, averaged over each edge's carriers at 300 K", "program": "The DFT code and BoltzTraP2 26.3.1"}, "notes": ["A carrier's mass is the harmonic mean over directions.", "The distance to the next band is the least at one k-point, among the states within 0.1 eV of the edge.", "Spin–orbit coupling on its heavy atoms can change the masses markedly.", "Values are capped at 50 mₑ. A heavier mass is only rough, and the interpolation's noise can make it far too light.", "Coordinates of k are in the reciprocal axes of the conventional cell.", "The remaining notes are on the crystal's structure and ground state.", "Nearly all the compounds of Ra from which the hull is built are copies of like elements' compounds, so a missing competing phase is likelier than usual.", "The gap of a halide in r²SCAN is typically 25 to 35% too narrow, by our tests."], "caution": "Some of these results are doubtful; see the notes after them.", "structure": {"cell": {"a": 4.111, "c": 16.788}, "sites": [["Ra", "4e", 0, 0, 0.3517], ["Mg", "2a", 0, 0, 0], ["F", "4c", 0, 0.5, 0], ["F", "4d", 0, 0.5, 0.25], ["F", "4e", 0, 0, 0.1145]], "relaxed_in": "r²SCAN", "starting_structure": "a guess, made by putting other elements into another crystal's structure, with its cell estimated from like compounds, by learned potentials and a fit to DFT's volumes"}, "values": {"electron_mass_mₑ": 0.43, "electron_masses_by_direction_mₑ": {"in the ab plane": 0.42, "along c": 0.44}, "electron_density_of_states_mass_mₑ": 0.42, "effective_density_of_conduction_states_at_300_K_per_cm3": 6.9e+18, "conduction_bottom_at": "Γ", "distance_to_the_next_conduction_band_eV": 0.71, "hole_mass_mₑ": 4.4, "hole_masses_by_direction_mₑ": {"in the ab plane": 3.0, "along c": "over 50"}, "hole_density_of_states_mass_mₑ": 18, "effective_density_of_valence_states_at_300_K_per_cm3": 2e+21, "valence_top_at": "near k = (0.22, 0.22, 0)", "distance_to_the_next_valence_band_eV": 0.0}, "ground_state": {"method": "r²SCAN", "program": "dft", "energy_above_hull_meV_per_atom": 0, "magnetic_order": "none"}, "notes_on_the_results": {"notes": ["Holes, whose edge lies at a point near k = (0.22, 0.22, 0): 2.96 mₑ in the ab plane and 120 along c, with a harmonic mean of 4.38. Their density-of-states mass, with all bands and valleys, is 18.3 mₑ. At the edge's own wavevector, the next band lies 0.43 eV lower. Among the states within 0.1 eV of the edge, that vertical distance falls to zero.", "With spin–orbit coupling the valence top is at Γ, so the holes' masses may differ from these."], "on_the_method": {"known_error": "We have no test on bands as narrow as its holes', whose masses depend strongly on the functional, and whose real carriers often hop as small polarons, while in our tests the electrons' masses of 12 semiconductors were 8% off HSE06's."}}, "run_times": {"this_property": ["r²SCAN single point with band energies, 3 runs (9 atoms, 64 k-points): from 5 s (bands at 15 k-points) to 15 s (bands at 48 k-points) on 4 vCPUs, summing to 27 s.", "r²SCAN single point with band energies, 4 runs (9 atoms, 64 k-points): from 9 s (bands at 235 k-points) to 10 s (bands at 320 k-points) on 16 vCPUs, summing to 37 s.", "BoltzTraP2, band interpolation and Boltzmann transport (9 atoms, 5 bands, 514 irreducible k-points): 18 s on 4 vCPUs (Intel Xeon).", "Together these used 13 vCPU-minutes."]}}